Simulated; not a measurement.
{"film": "amorphous Ga–Zn oxide (Ga:Zn = 1:1)", "defect": "an added N₂ molecule", "series": "N₂ molecules in amorphous Ga–Zn oxide (Ga:Zn = 1:1), from site to site", "method": "Plane-wave PAW DFT in our DFT code, at the one k-point (¼, ¼, ¼) and at the film's own fixed lattice. r²SCAN found the structures, with the middle of a smooth cutoff at 330 eV in the searches and then at 540 eV. HSE06, DD-PBE0 and HISS are single points at those structures, at 510 eV. DD-PBE0 has 1/ε∞ = 0.306 of exact exchange, by the film's calculated ε∞, and HISS is a double range-separated hybrid. An even number of electrons was relaxed without spin, and then tested for a lower magnetic state in r²SCAN, but not in the hybrids. \"HSE06, relaxed\" is no single point, but has each structure converged again in HSE06. At each charge DFT relaxed starting structures about the site. Where a first round of those gave a form of the wanted sort, with an even number of electrons, a learned potential proposed more. The lowest form of that sort was taken, which needn't be the lowest in the cell. Where hops were searched, it then settled, step by step, into any lower minimum that it reaches with its charge kept, either over less than 0.2 eV or, if that minimum is no hop away, by a way no higher than its lowest hop. The film wasn't annealed about it. Only whole, neutral N₂ was searched. The first starts lay within about 3.5 Å of the chosen O, and were followed wherever they relaxed to. No dispersion correction was added, which would lower a molecule's energy in the film. Its turning and rattling are treated as harmonic vibrations, which is crude in a wide void. A hop moves the defect by over 1.5 Å, or changes which anions are bonded to each other. It keeps its charge all the way, and in r²SCAN has a barrier back of at least 0.15 eV. Ways on which the charge leaves for a band weren't aimed at, and don't count. A hop may only cross the void that it's in, and leaving that can take several times as much, so the lowest doesn't show how mobile it is. It starts beside its cell's widest void, so the barriers to leaving that are probably higher than those between narrower places. A hop's barrier is r²SCAN's highest saddle over the start, with no zero-point energy or correction for images. Where it has several, those within 0.1 eV of that one were tested too, and some lower ones, as where its prefactor is large. Its rate adds the waiting time over any of them that lengthens the wait by a quarter or more in some method. An untested one may still be the slowest. A rate is along that one way, and counts no time in any minimum but the start. A hop's end may fall further. A single hop may be undone, so these aren't the activation energies of diffusion. Climbing-image nudged elastic bands (NEBs) ran towards the likeliest neighbouring minima. A saddle was sought at each hump, and any that converged was relaxed down both sides, until saddles, or NEBs with no hump, joined the two ends, or a few rounds had run. The lowest hops found are given, with each sort of end in turn. Rates are from harmonic transition-state theory with quantum modes and no thermal expansion, times Skodje and Truhlar's tunnelling factor for a parabolic barrier. A prefactor is one saddle's rate divided by exp(−barrier/kT), so it includes the zero-point energy, which the barrier leaves out. Every method's rate has r²SCAN's prefactor, in which any other mode within 15 cm⁻¹ of zero counts as 15. The modes are the whole cell's, at the lower cutoff. Structures and charges are r²SCAN's. A way that was still unjoined after a few rounds of NEBs was dropped, unless those put it under every joined hop, in which case more were run. In, Ga and Zn count as bonded to O, F or N within 2.65, 2.35 and 2.5 Å, and to Cl within 0.35 more. Two anions are bonded within 2.1 Å, or 2.3 with Cl. A metal's count of O leaves out an added O₂. Its bond to O is broken or made if it passes that length by 0.15 Å on both sides.", "film's_making": "The film is modelled by 8 cubic, periodic and stoichiometric cells of 162 atoms, with no surface and no hydrogen of their own. A learned potential cooled each from a melt, at 10 K/ps from 1,900 to 700 K, at no pressure. r²SCAN relaxed the cells to zero pressure, though a cube keeps a shear stress of about 1 GPa, and aged them: it put a vacancy (neutral, and +2) or a proton at each O, or a hydride beside each metal atom, relaxed, undid that and relaxed again, and kept any form that was over 0.04 eV lower with no O–O or metal–metal bond. A wider search can still find lower ones. A sputtered or ALD film isn't made so, and its structure may differ.", "known_errors": "At 14 sites of seven such defects in two compositions, r²SCAN's search was repeated with about twice the starts and paths. Two, of F and Cl in an O's place, found lower starts and hadn't ended. Of the others' 14 lowest barriers, eight stayed within 0.05 eV, and six fell, by 3 to 23%, so a lower hop is often missed. Converged again in cells four times as large, in r²SCAN at the lower cutoff, 13 barriers moved by 0.06 eV (root mean square; 4% of their mean), and one of them by about 20%. Another, which moves 26 atoms, didn't converge there. At the same structures, 94 r²SCAN barriers, none of them O₂'s, differed in VASP by 0.05 eV (root mean square; 4% of their mean), and the oxide ion's by 9%. Against the RPA at the same structures, 131 barriers of F, Cl, N₂ and the oxide ion differed by 8% in r²SCAN, 4% in HSE06, 5% in DD-PBE0 and 14% in HISS (root mean squares, over their mean of 1.3 eV). These defects' prefactors weren't tested, and nor was the harmonic approximation.", "lab_check": "We know of no measured barrier or rate that is surely this defect's, so these values are unchecked.", "cell": {"atoms": "Ga36 Zn36 O90", "side_Å": 12.53, "film's_density_g/cm³": 5.17}, "site": "cell 2, site 75, an O that was chosen beside its cell's widest void", "charges": [{"charge": "0", "start": {"it_is": "an N₂ molecule", "bonds": ["N–N at 1.096 Å"], "its_anions": [{"atom": "N", "its_metals_(and_how_many_O_each_has)": "Zn at 2.42 Å (4 O)", "Bader_charge_e": -0.08}, {"atom": "N", "its_metals_(and_how_many_O_each_has)": "none", "Bader_charge_e": -0.01}]}, "search": "12 relaxations at neighbouring places, 9 NEBs and 8 saddles, some of which may be the same", "hops": [{"hop": "N₂ moves to another place", "its_move_Å": 4.94, "saddles_on_the_way": 4, "at_the_highest": "a rearrangement on the way", "film's_change": {"furthest_move": "N by 5.57 Å", "move_over_0.5_Å": "2 N"}, "saddle": {"its_unstable_mode_moves_most": "Zn", "bonds": ["N–N at 1.095 Å"], "its_anions": [{"atom": "N", "its_metals_(and_how_many_O_each_has)": "none", "Bader_charge_e": -0.05}, {"atom": "N", "its_metals_(and_how_many_O_each_has)": "none", "Bader_charge_e": -0.04}], "atoms_within_3.5_Å_of_the_moving_N_xyz": "N 0.00 0.00 0.00; N -0.83 -0.71 0.05; Zn 0.63 2.31 1.04; O -1.21 2.19 0.90; O 1.62 -0.69 2.09; O -1.74 0.57 -2.05; O 0.67 -2.82 0.01; O 1.04 -0.75 -2.67; Ga 2.10 -1.97 0.84; Zn 2.54 0.13 -1.64; Zn -2.35 1.82 -0.67; O 2.24 1.88 -0.91; Ga 0.78 -2.37 -1.82; Zn -0.14 -1.03 2.92; O -1.90 -0.16 2.51; O 2.88 -1.53 -0.70; Zn -2.12 -1.26 -2.47", "imaginary_wavenumber_cm⁻¹": 88}, "end": {"it_is": "an N₂ molecule", "bonds": ["N–N at 1.094 Å"], "its_anions": [{"atom": "N", "its_metals_(and_how_many_O_each_has)": "Zn at 2.43 Å (3 O)", "Bader_charge_e": -0.07}, {"atom": "N", "its_metals_(and_how_many_O_each_has)": "none", "Bader_charge_e": -0.03}]}, "end_over_the_start_eV": {"r²SCAN": 0.58, "HSE06": 0.55, "DD-PBE0": 0.53, "HISS": 0.5, "HSE06, relaxed": 0.55}, "barrier_eV": {"r²SCAN": 0.73, "HSE06": 0.74, "DD-PBE0": 0.73, "HISS": 0.72, "HSE06, relaxed": 0.74}, "barrier's_range_across_methods": {"eV": 0.02, "percent_of_their_mean": 3}, "zero-point_change_eV": 0.01, "other_saddles_that_slow_it": [{"over_r²SCAN's_highest_eV": {"r²SCAN": -0.09, "HSE06": -0.09, "DD-PBE0": -0.13, "HISS": -0.18}, "imaginary_wavenumber_cm⁻¹": 66, "zero-point_change_eV": 0.03, "prefactor_THz": {"100 °C": 2.3, "250 °C": 2.7, "400 °C": 2.9}}], "rates": {"100 °C": {"prefactor_THz": 4.5, "log10_of_the_rate_per_second": {"r²SCAN": 2.7, "HSE06": 2.7, "DD-PBE0": 2.8, "HISS": 2.9, "HSE06, relaxed": 2.6}, "range_in_decades": 0.3}, "250 °C": {"prefactor_THz": 5.0, "log10_of_the_rate_per_second": {"r²SCAN": 5.5, "HSE06": 5.5, "DD-PBE0": 5.6, "HISS": 5.7, "HSE06, relaxed": 5.5}, "range_in_decades": 0.3}, "400 °C": {"prefactor_THz": 5.3, "log10_of_the_rate_per_second": {"r²SCAN": 7.1, "HSE06": 7.1, "DD-PBE0": 7.2, "HISS": 7.3, "HSE06, relaxed": 7.0}, "range_in_decades": 0.2}}, "notes": ["Its rates count the other saddle given too, while the barrier and the prefactor beside them are those of r²SCAN's highest alone. A height over it is from single points at both saddles, as the search left them, with spin tested only at a narrow gap. Relaxed HSE06 takes HSE06's."]}], "barriers_of_the_other_hops_that_were_found,_in_r²SCAN_at_the_lower_cutoff_eV": [1.94]}], "note_on_the_runs": "A run of rough relaxations has up to four, with the time of all and the steps of the longest.", "run_times": ["rough r²SCAN relaxations of a search, in our DFT code, 3 runs (164 atoms): 387 to 839 s each on 4 vCPUs (AMD EPYC).", "rough r²SCAN bands, with their saddles and descents, in our DFT code, 9 runs (164 atoms): 115 to 4,451 s each on 4 vCPUs (AMD EPYC, AMD EPYC 9755, Intel Xeon).", "r²SCAN saddle search and single point, in our DFT code (164 atoms): 402 s on 8 vCPUs (AMD EPYC 9755).", "single points in HSE06, DD-PBE0, HISS, with the search for lower states, in our DFT code, 2 runs (164 atoms): 40 to 45 s each on one H100.", "HSE06 saddle search and single point, in our DFT code (164 atoms): 26 s on one H100.", "r²SCAN relaxation and single point, in our DFT code (164 atoms): 348 s on 8 vCPUs (AMD EPYC 9755).", "HSE06 relaxation and single point, in our DFT code (164 atoms): 22 s on one H100.", "the whole cell's rough r²SCAN force constants, by finite differences, in our DFT code, 3 runs (164 atoms): 186 to 197 s each on one H100.", "single points in r²SCAN, HSE06, DD-PBE0, HISS, with the search for lower states, in our DFT code, 2 runs (164 atoms): 39 to 60 s each on one H100."]}